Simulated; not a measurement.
{"formula": "Mg4Zn3Sb2O12", "space_group": "C2/c", "property": "band gap", "method": {"name": "HSE06, without phonons or spin–orbit coupling, but for the values that name the coupling", "program": "dft", "known_error": "In our tests on 31 oxides and halides of Zn, Cd, Ga, In, Ge, Sn or Sb, HSE06's gap was nearly always narrower than the measured one, by 0.55 eV on average."}, "notes": ["The change that spin–orbit coupling makes to the gap is from HSE06 made self-consistent with it.", "Coordinates of k are in the reciprocal axes of the conventional cell."], "structure": {"cell": {"a": 8.561, "b": 8.569, "c": 13.384, "beta": 107.31}, "sites": [["Mg", "4a", 0, 0, 0], ["Mg", "4c", 0.25, 0.25, 0], ["Mg", "8f", 0.0786, 0.2415, 0.1621], ["Zn", "4e", 0, 0.8594, 0.25], ["Zn", "8f", 0.156, 0.3564, 0.5749], ["Sb", "8f", 0.1729, 0.4947, 0.3361], ["O", "8f", 0.0181, 0.2341, 0.0074], ["O", "8f", 0.0737, 0.4924, 0.1757], ["O", "8f", 0.0989, -0.0011, 0.6676], ["O", "8f", 0.1567, 0.2654, 0.3268], ["O", "8f", 0.1766, 0.2751, 0.8364], ["O", "8f", 0.2471, 0.4984, 0.9898]], "relaxed_in": "r²SCAN", "starting_structure": "a guess, made by putting other elements into another crystal's structure, and relaxing or resizing it with learned potentials"}, "values": {"band_gap_eV": 3.63, "gap_type": "direct", "valence_top_at": "Γ", "conduction_bottom_at": "Γ", "least_direct_gap_eV": 3.63, "band_gap_with_spin_orbit_eV": 3.63, "least_direct_gap_with_spin_orbit_eV": 3.63}, "ground_state": {"method": "r²SCAN", "program": "dft", "energy_above_hull_meV_per_atom": 2, "band_gap_eV": 2.5, "band_gap_with_spin_orbit_eV": 2.5, "magnetic_order": "none"}, "notes_on_the_results": {"notes": ["The valence bands are as high at the zone-boundary point k = (0.5, 0.5, 0), to within 0.01 eV."]}, "run_times": {"this_property": ["HSE06 single point with band energies (42 atoms, 30 k-points, bands at 4 k-points): 45 s on 32 vCPUs (Intel Xeon).", "HSE06 single point with band energies (42 atoms, 9 k-points, bands at 1 k-point): 16 s on 16 vCPUs (AMD EPYC).", "HSE06+SOC single point with band energies (42 atoms, 9 k-points, bands at 1 k-point): 69 s on 32 vCPUs (AMD EPYC).", "Together these used 65 vCPU-minutes."]}}